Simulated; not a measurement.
{"formula": "Li2CuAt3", "space_group": "Cc", "property": "Bader charges", "method": {"name": "r²SCAN+rVV10, with Bader's analysis of the density", "program": "our DFT code", "known_error": "In our tests on over 100 crystals, our DFT code's and VASP's mean charges of an element differed by 0.01 e in the median, and by about 0.3 e at most, in perchlorates, where our DFT code's match a calculation with all the electrons."}, "notes": ["Sites are numbered by element in the order of the structure's list, and are given only where an element's atoms differ by 0.05 e or more.", "A Bader charge is not an oxidation state: in a salt it's usually smaller, and in an alloy it also counts how the atoms share the space.", "Our own script averages the atoms' charges, and gives any maximum of the density on a bond between two like atoms of a non-metal or metalloid to those atoms.", "The values leave out spin–orbit coupling.", "The remaining notes are on the crystal's structure and ground state.", "Nearly all the compounds of At from which the hull is built are copies of like elements' compounds, so a missing competing phase is likelier than usual.", "Spin–orbit coupling, left out unless a result names it, is strong in At. In our r²SCAN tests it raised four astatides' formation energies by 0.2 eV per At atom, lowered KAtF₄'s by as much, and narrowed the astatides' gaps by up to 0.9 eV.", "The gap in r²SCAN+rVV10 is typically 20 to 30% too narrow, by our tests.", "With spin–orbit coupling a gap in r²SCAN+rVV10 is usually too narrow, so it needn't be nearer the real one than the gap without."], "structure": {"cell": {"a": 7.868, "b": 13.694, "c": 7.842, "beta": 109.09}, "sites": [["Li", "4a", 0, 0.0839, 0], ["Li", "4a", 0.0013, 0.2538, 0.5012], ["Cu", "4a", 0.0016, 0.4196, 0.0013], ["At", "4a", 0.365, 0.4155, 0.119], ["At", "4a", 0.3802, 0.2429, 0.6206], ["At", "4a", 0.3828, 0.0765, 0.1369]], "relaxed_in": "r²SCAN+rVV10", "starting_structure": "a guess, made by putting other elements into another crystal's structure, with its cell estimated from like compounds, by learned potentials and a fit to DFT's volumes"}, "values": {"mean_charges_e": {"Li": 0.88, "Cu": 0.29, "At": -0.69}, "charges_of_unlike_sites_e": {"At1": -0.74, "At2": -0.74, "At3": -0.58}, "mean_basin_volumes_Å3": {"Li": 4.2, "Cu": 18.4, "At": 57.5}}, "ground_state": {"method": "r²SCAN+rVV10", "program": "our DFT code", "energy_above_hull_meV_per_atom": 43, "magnetic_order": "none"}, "run_times": {"this_property": ["Our DFT code, r²SCAN+rVV10 single point with Bader charges (12 atoms, 96 k-points): 33 s on 16 vCPUs (Intel Xeon)."]}}